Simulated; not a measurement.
{"series": "N replaced by 3 X (4.5 per nm², or 1 for each (1×1) cell of the unreconstructed face), on bare β-Si₃N₄(10-10)", "what_changes": "the halogen X", "about": "These values are gathered from the members' own records, and the series may have further members that aren't given here. A pair of members is compared in the methods that have both. The methods disagree on it if two put it in opposite orders, each by more than any stated margin, and it's otherwise too close to tell if one is within that margin. Signs are counted likewise. A percentage is null where the mean size is within the margin. Agreement between methods doesn't show that they're right.", "quantities": [{"quantity": "the mean energy of N(surface) + 3 HX(g) → 3 X(surface) + NH₃(g), in eV", "methods_and_checks": ["r²SCAN+rVV10, on the lowest structures that a search on learned potentials and DFT's relaxations found. A mean or a change counts from the starting surface. RPBE, rev-vdW-DF2 and HSE06 are single points on the r²SCAN+rVV10 structures and lattice, and of those only rev-vdW-DF2 has dispersion. The cell keeps the untreated lattice, so a modified layer can be strained. Energies have no zero-point, thermal or spin–orbit terms, and none is a barrier. These values haven't been checked against measurements."], "members": [{"member": "F", "note": "Back bonds broken in the cell, besides those of the atoms that were exchanged: 15. Added atoms that lie beneath a neighbour: 6. Atoms other than H, N, O, S and halogens that lie over 1.2 Å from the starting places that they best match: 12 Si (up to 2.5 Å; 7 lifted by over 1.5 Å, and at most 1.7). With so many moved, another matching of the atoms could give far fewer broken and new bonds. New bonds among the surface's own atoms: 18 Si–N.", "r²SCAN+rVV10": -5.88, "RPBE": -5.39, "rev-vdW-DF2": -5.41, "HSE06": -5.65}, {"member": "Cl", "note": "Back bonds broken in the cell, besides those of the atoms that were exchanged: 17. Added atoms that lie beneath a neighbour: 0. Atoms other than H, N, O, S and halogens that lie over 1.2 Å from the starting places that they best match: 12 Si (up to 5.6 Å; 11 lifted by over 1.5 Å, and at most 4.3). With so many moved, another matching of the atoms could give far fewer broken and new bonds. New bonds among the surface's own atoms: 18 Si–N.", "r²SCAN+rVV10": -4.1, "RPBE": -3.63, "rev-vdW-DF2": -3.85, "HSE06": -3.92}, {"member": "Br", "note": "Back bonds broken in the cell, besides those of the atoms that were exchanged: 18. Added atoms that lie beneath a neighbour: 0. Atoms other than H, N, O, S and halogens that lie over 1.2 Å from the starting places that they best match: 12 Si (up to 5.5 Å; 11 lifted by over 1.5 Å, and at most 4.3). With so many moved, another matching of the atoms could give far fewer broken and new bonds. New bonds among the surface's own atoms: 19 Si–N.", "r²SCAN+rVV10": -3.73, "RPBE": -3.04, "rev-vdW-DF2": -3.49, "HSE06": -3.45}], "agreement": {"margin": 0.03, "all methods": {"on_each_member's_sign": {"agree": 3, "disagree": 0}, "on_each_pair's_order": {"agree": 3, "disagree": 0}}, "RPBE against r²SCAN+rVV10": {"on_each_member's_sign": {"agree": 3, "disagree": 0}, "on_each_pair's_order": {"agree": 3, "disagree": 0}, "mean_difference": 0.55, "mean_absolute_difference_as_percent_of_the_mean_size": 12.0, "mean_absolute_difference_in_changes_between_members_as_percent_of_their_mean_size": 10.2}, "rev-vdW-DF2 against r²SCAN+rVV10": {"on_each_member's_sign": {"agree": 3, "disagree": 0}, "on_each_pair's_order": {"agree": 3, "disagree": 0}, "mean_difference": 0.32, "mean_absolute_difference_as_percent_of_the_mean_size": 7.0, "mean_absolute_difference_in_changes_between_members_as_percent_of_their_mean_size": 10.7}, "HSE06 against r²SCAN+rVV10": {"on_each_member's_sign": {"agree": 3, "disagree": 0}, "on_each_pair's_order": {"agree": 3, "disagree": 0}, "mean_difference": 0.23, "mean_absolute_difference_as_percent_of_the_mean_size": 5.0, "mean_absolute_difference_in_changes_between_members_as_percent_of_their_mean_size": 4.7}}}, {"quantity": "the rise of the vacuum level over the slab's inside, in eV", "methods_and_checks": ["r²SCAN+rVV10, on the lowest structures that a search on learned potentials and DFT's relaxations found. A mean or a change counts from the starting surface. RPBE, rev-vdW-DF2 and HSE06 are single points on the r²SCAN+rVV10 structures and lattice, and of those only rev-vdW-DF2 has dispersion. The cell keeps the untreated lattice, so a modified layer can be strained. Energies have no zero-point, thermal or spin–orbit terms, and none is a barrier. These values haven't been checked against measurements. A rebuilt layer's shift of levels depends on the structure that its search ended in, which all the methods share. In 76 such layers a second search moved it by a mean 22% (0.24 eV) in r²SCAN+rVV10, and by up to 2 eV, with a change of sign. It moved 78 plain overlayers' shifts by a mean 4%, and seven of those by 0.05 to 0.5 eV."], "members": [{"member": "F", "r²SCAN+rVV10": 0.79, "RPBE": 0.78, "rev-vdW-DF2": 0.75, "HSE06": 0.84}, {"member": "Cl", "r²SCAN+rVV10": 0.11, "RPBE": 0.14, "rev-vdW-DF2": 0.07, "HSE06": 0.12}, {"member": "Br", "r²SCAN+rVV10": -0.06, "RPBE": -0.06, "rev-vdW-DF2": -0.12, "HSE06": -0.07}], "agreement": {"margin": 0.03, "all methods": {"on_each_member's_sign": {"agree": 3, "disagree": 0}, "on_each_pair's_order": {"agree": 3, "disagree": 0}}, "RPBE against r²SCAN+rVV10": {"on_each_member's_sign": {"agree": 3, "disagree": 0}, "on_each_pair's_order": {"agree": 3, "disagree": 0}, "mean_difference": 0.00667, "mean_absolute_difference_as_percent_of_the_mean_size": 4.2, "mean_absolute_difference_in_changes_between_members_as_percent_of_their_mean_size": 4.7}, "rev-vdW-DF2 against r²SCAN+rVV10": {"on_each_member's_sign": {"agree": 3, "disagree": 0}, "on_each_pair's_order": {"agree": 3, "disagree": 0}, "mean_difference": -0.0467, "mean_absolute_difference_as_percent_of_the_mean_size": 14.6, "mean_absolute_difference_in_changes_between_members_as_percent_of_their_mean_size": 2.4}, "HSE06 against r²SCAN+rVV10": {"on_each_member's_sign": {"agree": 3, "disagree": 0}, "on_each_pair's_order": {"agree": 3, "disagree": 0}, "mean_difference": 0.0167, "mean_absolute_difference_as_percent_of_the_mean_size": 7.3, "mean_absolute_difference_in_changes_between_members_as_percent_of_their_mean_size": 7.1}}}, {"quantity": "the energy to take off SiX₄(g), in eV", "methods_and_checks": ["r²SCAN+rVV10. Each value is one local removal from the lowest structure that a search found, with ligands from within 5 Å. What stays behind was only relaxed, so a value is an upper bound, and can jump by several eV between members with the atom that was within reach and how well its hole heals. All the methods share those structures, so their agreement doesn't make such a jump a trend in etching. None has been checked against a measurement. RPBE, rev-vdW-DF2 and HSE06 are single points on the r²SCAN+rVV10 structures and lattice, and of those only rev-vdW-DF2 has dispersion. The cell keeps the untreated lattice, so a modified layer can be strained. Energies have no zero-point, thermal or spin–orbit terms, and none is a barrier."], "members": [{"member": "F", "note": "Bonds cut: 2 Si–F and 2 Si–N. It had 2 of its 4 ligands, and took 2 from other atoms.", "r²SCAN+rVV10": 5.91, "RPBE": 4.49, "rev-vdW-DF2": 5.45, "HSE06": 5.36}, {"member": "Cl", "note": "Bonds cut: 2 Si–N and 2 Si–Cl. It had 2 of its 4 ligands, and took 2 from other atoms.", "r²SCAN+rVV10": 5.25, "RPBE": 2.97, "rev-vdW-DF2": 4.85, "HSE06": 4.32}, {"member": "Br", "note": "Bonds cut: 2 Si–Br and 2 Si–N. It had 2 of its 4 ligands, and took 2 from other atoms.", "r²SCAN+rVV10": 4.18, "RPBE": 1.28, "rev-vdW-DF2": 3.75, "HSE06": 3.12}], "agreement": {"margin": 0.03, "all methods": {"on_each_member's_sign": {"agree": 3, "disagree": 0}, "on_each_pair's_order": {"agree": 3, "disagree": 0}}, "RPBE against r²SCAN+rVV10": {"on_each_member's_sign": {"agree": 3, "disagree": 0}, "on_each_pair's_order": {"agree": 3, "disagree": 0}, "mean_difference": -2.2, "mean_absolute_difference_as_percent_of_the_mean_size": 43.0, "mean_absolute_difference_in_changes_between_members_as_percent_of_their_mean_size": 85.5}, "rev-vdW-DF2 against r²SCAN+rVV10": {"on_each_member's_sign": {"agree": 3, "disagree": 0}, "on_each_pair's_order": {"agree": 3, "disagree": 0}, "mean_difference": -0.43, "mean_absolute_difference_as_percent_of_the_mean_size": 8.4, "mean_absolute_difference_in_changes_between_members_as_percent_of_their_mean_size": 3.5}, "HSE06 against r²SCAN+rVV10": {"on_each_member's_sign": {"agree": 3, "disagree": 0}, "on_each_pair's_order": {"agree": 3, "disagree": 0}, "mean_difference": -0.847, "mean_absolute_difference_as_percent_of_the_mean_size": 16.6, "mean_absolute_difference_in_changes_between_members_as_percent_of_their_mean_size": 29.5}}}]}